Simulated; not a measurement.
{"series": "Ordered monolayers: R = benzyl; bare Ru(0001); 3.97 molecules per nm²", "what_changes": "the head", "about": "These values are gathered from the members' own records, and the series may have further members that aren't given here. A pair of members is compared in the methods that have both. The methods disagree on it if two put it in opposite orders, each by more than any stated margin, and it's otherwise too close to tell if one is within that margin. Signs are counted likewise. A percentage is null where the mean size is within the margin. Agreement between methods doesn't show that they're right.", "quantities": [{"quantity": "the energy of the equation, per molecule, in eV", "methods_and_checks": ["Plane-wave PAW DFT in VASP 6.6.1, at 0 K with no vibrations. rev-vdW-DF2 relaxed the structures, and r²SCAN+rVV10, optB88-vdW and BEEF-vdW are single points on those. These calculations missed our marks against measured monolayers, as their changes of work function are off by 69 to 87%, mostly too negative, and their energies are unchecked. A second, harder search of 55 random layers found a packing over 0.1 eV lower for 3 of them, by up to 0.3 eV (16%). It moved their changes of work function, which depend strongly on the packing, by about 0.14 eV (12%) on average, and by up to 1.6 eV."], "members": [{"member": "R–COOH → RCOO* + ½ H₂", "note": "This layer is overcrowded: in rev-vdW-DF2 that of 3.17 per nm², at -2.44 eV a molecule, is lower even per area.", "rev-vdW-DF2": -1.92, "r²SCAN+rVV10": -2.16, "optB88-vdW": -2.14, "BEEF-vdW": -1.34}, {"member": "R–PO(OH)₂ → RPO₃H* + ½ H₂", "rev-vdW-DF2": -2.46, "r²SCAN+rVV10": -2.82, "optB88-vdW": -2.7, "BEEF-vdW": -1.66}, {"member": "R–SH → RS* + ½ H₂", "rev-vdW-DF2": -2.56, "r²SCAN+rVV10": -2.78, "optB88-vdW": -2.6, "BEEF-vdW": -1.96}], "agreement": {"margin": 0.1, "all methods": {"on_each_member's_sign": {"agree": 3, "disagree": 0}, "on_each_pair's_order": {"agree": 2, "disagree": 0, "too_close_to_tell": 1}}, "r²SCAN+rVV10 against rev-vdW-DF2": {"on_each_member's_sign": {"agree": 3, "disagree": 0}, "on_each_pair's_order": {"agree": 2, "disagree": 0, "too_close_to_tell": 1}, "mean_difference": -0.273, "mean_absolute_difference_as_percent_of_the_mean_size": 11.8, "mean_absolute_difference_in_changes_between_members_as_percent_of_their_mean_size": 21.9}, "optB88-vdW against rev-vdW-DF2": {"on_each_member's_sign": {"agree": 3, "disagree": 0}, "on_each_pair's_order": {"agree": 2, "disagree": 0, "too_close_to_tell": 1}, "mean_difference": -0.167, "mean_absolute_difference_as_percent_of_the_mean_size": 7.2, "mean_absolute_difference_in_changes_between_members_as_percent_of_their_mean_size": 31.3}, "BEEF-vdW against rev-vdW-DF2": {"on_each_member's_sign": {"agree": 3, "disagree": 0}, "on_each_pair's_order": {"agree": 2, "disagree": 0, "too_close_to_tell": 1}, "mean_difference": 0.66, "mean_absolute_difference_as_percent_of_the_mean_size": 28.5, "mean_absolute_difference_in_changes_between_members_as_percent_of_their_mean_size": 34.4}}}, {"quantity": "the change of work function, in eV", "methods_and_checks": ["Plane-wave PAW DFT in VASP 6.6.1, at 0 K with no vibrations. rev-vdW-DF2 relaxed the structures, and r²SCAN+rVV10, optB88-vdW and BEEF-vdW are single points on those. These calculations missed our marks against measured monolayers, as their changes of work function are off by 69 to 87%, mostly too negative, and their energies are unchecked. A second, harder search of 55 random layers found a packing over 0.1 eV lower for 3 of them, by up to 0.3 eV (16%). It moved their changes of work function, which depend strongly on the packing, by about 0.14 eV (12%) on average, and by up to 1.6 eV."], "members": [{"member": "R–COOH → RCOO* + ½ H₂", "note": "This layer is overcrowded: in rev-vdW-DF2 that of 3.17 per nm², at -2.44 eV a molecule, is lower even per area.", "rev-vdW-DF2": -1.35, "r²SCAN+rVV10": -1.33, "optB88-vdW": -1.29, "BEEF-vdW": -1.18}, {"member": "R–PO(OH)₂ → RPO₃H* + ½ H₂", "rev-vdW-DF2": -2.34, "r²SCAN+rVV10": -2.32, "optB88-vdW": -2.29, "BEEF-vdW": -2.13}, {"member": "R–SH → RS* + ½ H₂", "rev-vdW-DF2": -1.93, "r²SCAN+rVV10": -1.93, "optB88-vdW": -1.89, "BEEF-vdW": -1.74}], "agreement": {"margin": 0.3, "all methods": {"on_each_member's_sign": {"agree": 3, "disagree": 0}, "on_each_pair's_order": {"agree": 3, "disagree": 0}}, "r²SCAN+rVV10 against rev-vdW-DF2": {"on_each_member's_sign": {"agree": 3, "disagree": 0}, "on_each_pair's_order": {"agree": 3, "disagree": 0}, "mean_difference": 0.0133, "mean_absolute_difference_as_percent_of_the_mean_size": 0.7, "mean_absolute_difference_in_changes_between_members_as_percent_of_their_mean_size": 2.0}, "optB88-vdW against rev-vdW-DF2": {"on_each_member's_sign": {"agree": 3, "disagree": 0}, "on_each_pair's_order": {"agree": 3, "disagree": 0}, "mean_difference": 0.05, "mean_absolute_difference_as_percent_of_the_mean_size": 2.7, "mean_absolute_difference_in_changes_between_members_as_percent_of_their_mean_size": 2.0}, "BEEF-vdW against rev-vdW-DF2": {"on_each_member's_sign": {"agree": 3, "disagree": 0}, "on_each_pair's_order": {"agree": 3, "disagree": 0}, "mean_difference": 0.19, "mean_absolute_difference_as_percent_of_the_mean_size": 10.1, "mean_absolute_difference_in_changes_between_members_as_percent_of_their_mean_size": 4.0}}}]}